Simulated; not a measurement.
{"formula": "Ba3LaInO6", "space_group": "R-3c", "property": "dielectric response", "method": {"name": "r²SCAN perturbation theory, at 0 K", "program": "dft", "known_error": "In our tests against measurements, in r²SCAN, electronic permittivities of main-group and closed-shell compounds were typically 4% too high (65 crystals), and static ones under 20 were 4% off (85, mostly measured at room temperature)."}, "notes": ["The indices and the reflectance, at normal incidence, hold well below the gap and above the vibrations, and the polarisability is by Clausius and Mossotti's relation. A single permittivity is a mean over directions, and the single index and the reflectance follow from the mean electronic permittivity. The principal indices are listed lowest first, and the birefringence is their spread.", "Tensors have x along a and y in the plane of a and b, and a Born tensor is that of the atom at its site's listed position, with a row for each direction of the field.", "The listed frequencies are harmonic, at Γ and transverse, with each degenerate set given once. Stability away from Γ wasn't calculated.", "The remaining notes are on the crystal's structure and ground state.", "The gap in r²SCAN is typically 20 to 30% too narrow, by our tests."], "values": {"static_permittivity": 19.9, "electronic_permittivity": 4.11, "ionic_permittivity": 15.8, "refractive_index": 2.03, "principal_refractive_indices": [2.004, 2.004, 2.075], "birefringence": 0.071, "reflectance_below_the_gap": 0.115, "electronic_polarisability_Å3_per_formula_unit": 23.8, "static_permittivity_tensor": [[18.9, 0, 0], [0, 18.9, 0], [0, 0, 21.7]], "electronic_permittivity_tensor": [[4.02, 0, 0], [0, 4.02, 0], [0, 0, 4.3]], "born_charges_e": [{"site": "Ba", "mean": 2.7, "tensor": [[2.8, 0, 0], [0, 2.8, 0.28], [0, 0.17, 2.5]]}, {"site": "La", "mean": 3.85, "tensor": [[3.1, 0, 0], [0, 3.1, 0], [0, 0, 5.36]]}, {"site": "In", "mean": 3.15, "tensor": [[2.89, 0.04, 0], [-0.04, 2.89, 0], [0, 0, 3.66]]}, {"site": "O", "mean": -2.52, "tensor": [[-2.17, 0.34, -0.01], [0.26, -2.62, -0.06], [0.04, -0.17, -2.76]]}], "infrared_active_frequencies_cm-1": [83, 84, 89, 91, 120, 133, 146, 152, 223, 225, 246, 260, 304, 324, 363, 404, 428], "permittivity_that_each_adds": [0.04, 0.44, 0.11, 0.01, 0.21, 5.18, 0.64, 0.06, 4.56, 1.4, 0.06, 0.61, 2.01, 0.26, 0.0, 0.03, 0.15], "other_optical_frequencies_cm-1": [69, 78, 89, 89, 106, 109, 117, 144, 159, 179, 185, 193, 202, 214, 236, 278, 315, 328, 351, 373, 400, 439, 477, 503, 513], "highest_polar_longitudinal_frequency_cm-1": 500}, "structure": {"cell": {"a": 10.523, "c": 12.231}, "sites": [["Ba", "18e", 0.3638, 0, 0.25], ["La", "6a", 0, 0, 0.25], ["In", "6b", 0, 0, 0], ["O", "36f", 0.0207, 0.1761, 0.3883]], "relaxed_in": "r²SCAN", "starting_structure": "a guess, made by putting other elements into another crystal's structure, and relaxing or resizing it with learned potentials"}, "ground_state": {"method": "r²SCAN", "program": "dft", "energy_above_hull_meV_per_atom": 0, "magnetic_order": "none"}, "notes_on_the_results": {"notes": ["Of the 15.8 that the ions add to the mean permittivity, 5.18 comes from the vibration at 133 cm⁻¹ (kinetic energy 39% Ba, 27% In and 25% O), 4.56 from that at 223 cm⁻¹ (68% O and 30% La) and 2.01 from that at 304 cm⁻¹ (84% O). The lowest vibration that adds 0.1 or more is at 84 cm⁻¹ (55% Ba, 26% La and 15% In), and adds 0.44. The polar vibrations' mean frequency, weighted by what each adds and taken over inverse squares, is 166 cm⁻¹.", "The lowest optical vibration's kinetic energy is 51% Ba and 43% La, and the highest one's 100% O.", "The structure's symmetry forbids piezoelectricity."]}, "run_times": {"this_property": ["r²SCAN DFPT Γ-point phonons, permittivity and Born charges with their ground state (22 atoms, 32 k-points, further k-points of its own for the field's response): 56 s on 16 vCPUs (AMD EPYC)."]}}